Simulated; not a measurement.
{"series": "Local modes of Mg_Si(0) across hosts", "what_changes": "the host", "about": "These values are gathered from the members' own records, and the series may have further members that aren't given here. A pair of members is compared in the methods that have both. The methods disagree on it if two put it in opposite orders, each by more than any stated margin, and it's otherwise too close to tell if one is within that margin. Signs are counted likewise. A percentage is null where the mean size is within the margin. Agreement between methods doesn't show that they're right.", "quantities": [{"quantity": "the harmonic wavenumber of the highest local vibrational mode of the defect's light atoms and their neighbours, in cm⁻¹", "methods_and_checks": ["Plane-wave PAW DFT in VASP, by finite displacements, in cells of 64 to 224 sites. Each method relaxes the defect itself, on one fixed lattice. A mode counts as local only outside the host's phonon bands, so a defect with none may still vibrate faster than one whose mode lies in a gap between them. Another method's value is for the mode that is highest in r²SCAN, though it may not be that method's own highest. It's r²SCAN's value times their ratio, which may be from a smaller cell or fewer k-points. A small v is a vacancy. For modes of heavier atoms, r²SCAN passed a check against 45 measured lines in semiconductors, with none in an oxide. It found no mode for one. Its harmonic values of the rest were 2.0% off on average and 9% at worst, and its changes between defects in one host were 8% off, with the right sign in 269 of the 270 that were over 3%. HSE06 was about 2% off, and PBEsol and RPBE 3 to 4% too low."], "members": [{"member": "4H-SiC", "note": "In r²SCAN it lies in the gap between the host's phonon bands, from 627 to 740 cm⁻¹. It's mostly a motion of the atoms about the light ones.", "r²SCAN": 711.0, "HSE06": 717.0, "PBEsol": 689.0, "RPBE": 698.0}, {"member": "silicon", "note": "In r²SCAN no such mode was found."}, {"member": "β-Si₃N₄", "note": "In r²SCAN it lies 4% above the host's phonon bands, but so near them that the longest longitudinal optical waves, which the cell lacks, may reach it. It's mostly a motion of the atoms about the light ones. A small gap between its levels may soften it.", "r²SCAN": 1170.0, "HSE06": 1207.0, "PBEsol": 1156.0, "RPBE": 1163.0}], "agreement": {"margin": 10.0, "all methods": {"on_each_member's_sign": {"agree": 2, "disagree": 0}, "on_each_pair's_order": {"agree": 1, "disagree": 0}}, "HSE06 against r²SCAN": {"on_each_member's_sign": {"agree": 2, "disagree": 0}, "on_each_pair's_order": {"agree": 1, "disagree": 0}, "mean_difference": 21.5, "mean_absolute_difference_as_percent_of_the_mean_size": 2.3, "mean_absolute_difference_in_changes_between_members_as_percent_of_their_mean_size": 6.8}, "PBEsol against r²SCAN": {"on_each_member's_sign": {"agree": 2, "disagree": 0}, "on_each_pair's_order": {"agree": 1, "disagree": 0}, "mean_difference": -18.0, "mean_absolute_difference_as_percent_of_the_mean_size": 1.9, "mean_absolute_difference_in_changes_between_members_as_percent_of_their_mean_size": 1.7}, "RPBE against r²SCAN": {"on_each_member's_sign": {"agree": 2, "disagree": 0}, "on_each_pair's_order": {"agree": 1, "disagree": 0}, "mean_difference": -10.0, "mean_absolute_difference_as_percent_of_the_mean_size": 1.1, "mean_absolute_difference_in_changes_between_members_as_percent_of_their_mean_size": 1.3}}}]}